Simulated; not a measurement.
{"formula": "AgInGeTe4", "space_group": "I-4", "property": "Raman spectrum", "method": {"name": "harmonic modes at Γ, from force constants by displacements in r²SCAN+rVV10, and Born charges and Raman tensors by perturbation theory in r²SCAN, with Placzek's formula for a powder's areas at 532 nm and 300 K, off resonance", "program": "The DFT code, with our own scripts for the modes, their symmetries and their areas", "known_error": "In our tests on 40 insulators, half of 110 measured Raman lines were met within 1.4%, and nine in ten within 7%; the line of largest area was the one that is measured strongest in 8 of 10 crystals (whose spectra we took from memory), and no efficiency was set against a measured one."}, "notes": ["Strongest means of largest area. Widths aren't calculated, and a narrow line may stand taller.", "Only a few kinds of bond are examined in naming a mode's motion, so it may also stretch others.", "Polar modes are given at their transverse frequencies, with only the Raman area that is scattered within about 15 cm⁻¹ of those. Their longitudinal and oblique waves scatter at other frequencies, and are left out of the lines, the total and the shares.", "Stability away from Γ wasn't calculated.", "The values leave out spin–orbit coupling.", "The remaining notes are on the crystal's structure and ground state.", "r²SCAN+rVV10 puts Cu's and Ag's filled d levels too high, so such a compound's gap is typically 0.6 to 1.1 eV too narrow, and can close.", "With spin–orbit coupling a gap in r²SCAN+rVV10 is usually too narrow, so it needn't be nearer the real one than the gap without."], "caution": "Some of these results are doubtful; see the notes after them.", "structure": {"cell": {"a": 6.145, "c": 11.901}, "sites": [["Ag", "2a", 0, 0, 0], ["In", "2c", 0, 0.5, 0.25], ["Ge", "2b", 0, 0, 0.5], ["Te", "8g", 0.2054, 0.2677, 0.6329]], "relaxed_in": "r²SCAN+rVV10", "starting_structure": "a guess, made by putting other elements into another crystal's structure, and relaxing or resizing it with learned potentials"}, "values": {"lines_allowed_by_symmetry": 13, "strongest_line_cm-1": 125, "strongest_line_percent_of_area": 27, "strongest_line_efficiency_1e-9_per_cm_per_sr": 29000, "total_efficiency_1e-9_per_cm_per_sr": 110000, "lines": [{"frequency_cm-1": 42, "symmetry": "E", "area_percent_of_strongest": null, "kinetic_energy_and_motion": "Te 51%, Ag 33%, In 15%"}, {"frequency_cm-1": 60, "symmetry": "B", "area_percent_of_strongest": "<1", "kinetic_energy_and_motion": "Ag 48%, Te 32%"}, {"frequency_cm-1": 70, "symmetry": "E", "area_percent_of_strongest": 68, "kinetic_energy_and_motion": "Te 66%, Ge 18%"}, {"frequency_cm-1": 82, "symmetry": "B", "area_percent_of_strongest": 11, "kinetic_energy_and_motion": "Te 56%, In 35%"}, {"frequency_cm-1": 99, "symmetry": "A", "area_percent_of_strongest": 79, "kinetic_energy_and_motion": "Te 100%"}, {"frequency_cm-1": 117, "symmetry": "E", "area_percent_of_strongest": 16, "kinetic_energy_and_motion": "Ag 49%, Te 48%"}, {"frequency_cm-1": 125, "symmetry": "A", "area_percent_of_strongest": 100, "kinetic_energy_and_motion": "Te 100%"}, {"frequency_cm-1": 126, "symmetry": "B", "area_percent_of_strongest": 12, "kinetic_energy_and_motion": "Te 63%, Ag 33%"}, {"frequency_cm-1": 138, "symmetry": "A", "area_percent_of_strongest": 67, "kinetic_energy_and_motion": "Te 100%"}, {"frequency_cm-1": 151, "symmetry": "B", "area_percent_of_strongest": 8, "kinetic_energy_and_motion": "Te 61%, In 39%"}, {"frequency_cm-1": 170, "symmetry": "E", "area_percent_of_strongest": 7, "kinetic_energy_and_motion": "In 56%, Te 44%"}, {"frequency_cm-1": 216, "symmetry": "E", "area_percent_of_strongest": 7, "kinetic_energy_and_motion": "Ge 72%, Te 27%; stretches Ge–Te"}, {"frequency_cm-1": 229, "symmetry": "B", "area_percent_of_strongest": "<1", "kinetic_energy_and_motion": "Ge 74%, Te 25%; stretches Ge–Te"}], "optical_modes_by_where_symmetry_allows_them": {"Raman": "3A", "Raman and infrared": "5B + 5E"}, "mean_electronic_permittivity": 11.16}, "ground_state": {"method": "r²SCAN+rVV10", "program": "dft", "energy_above_hull_meV_per_atom": 0, "magnetic_order": "none"}, "notes_on_the_results": {"notes": ["Its lines under 50 cm⁻¹ aren't counted among the strongest, in the shares or in the efficiencies. They lie close to the laser's own line, and their areas go nearly as the inverse square of an unsure frequency. As calculated, and in percent of the strongest line above 50 cm⁻¹, the area is 24 at 42 cm⁻¹.", "The line at 99 cm⁻¹ is 79% as strong as the strongest, so the calculation's error could make them change places.", "In the vibration at 125 cm⁻¹, with the largest move of an atom taken as 0.1 Å, the first-order changes of length include +0.04 Å for Ge–Te (2.61 Å long), −0.08 Å for Ag–Te (2.80 Å long) and +0.06 Å for In–Te (2.82 Å long).", "With a least direct gap of only 1.06 eV in r²SCAN+rVV10, the Raman strengths are rough, and in our test a gap of 1.2 eV gave ZnO the wrong strongest line. They grow fast as a gap narrows, so any error in the gap shows in them, and a laser of 2.33 eV that is near the real gap, or above it, gives other strengths, by resonance."]}, "run_times": {"this_property": ["r²SCAN+rVV10 finite-difference Γ-point phonons with their ground state (7 atoms, 5×5×5 k-mesh): 58 s on 16 vCPUs (AMD EPYC).", "r²SCAN DFPT permittivity and Born charges with their ground state (7 atoms, 5×5×5 k-mesh, 7×7×7 k-mesh for the density and further k-points of its own for the field's response): 69 s on 16 vCPUs (AMD EPYC).", "r²SCAN DFPT Raman tensors and χ⁽²⁾ with their ground state (7 atoms, 4×4×4 k-mesh, 9×9×9 k-mesh for the density and further k-points of its own for the field's response): 8.9 min on 16 vCPUs (AMD EPYC).", "Together these used 2.9 vCPU-hours."]}}